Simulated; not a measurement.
{"material": "R-3m Bi₂GeTe₄(0001) on P6₃mc AlN(11-20)", "family": "junctions of semiconductors and insulators", "design": {"substrate": "AlN", "film": "Bi2GeTe4", "fit": 1}, "method": "One abrupt interface between two stoichiometric slabs in vacuum, at 0 K, with the film strained to the substrate. Indices are on the axes of each space group's standard setting. Each crystal was relaxed beforehand in r²SCAN+rVV10 in VASP. The learned potential PET-MAD ranked its faces and endings, and with D3 chose the arrangement, and but for magnetic metals and some other magnets set the film's thinning and inner displacements and each slab's far face, which DFT holds as they are. r²SCAN+rVV10 in our DFT code (PAW, 480 eV, dipole correction) relaxed up to 6 Å on each side of the interface, and the same atoms of each slab alone, for up to three pairs of endings. The values are those of the pair with the highest work of separation less the cost of its two cuts, which is the potential's less what the bare slabs gain in DFT. Band edges are those of the unstrained bulk crystals in HSE06, plus any spin–orbit shift, lined up by the atoms' potentials in each slab's middle, and followed to the interface along any field there. The spin–orbit shifts of Bi₂GeTe₄ are HSE06's own, on that build. They're how far the whole zone's edges move, against the mean potential, when the coupling is turned on.", "check_against_measurements": {"summary": "The valence offsets were compared with published measurements on 103 pairs, whatever face was measured, and the conduction offsets on 40, many of them derived from measured gaps. They were 0.91 and 0.93 eV off (root mean square). Half of the valence offsets were within 0.38 eV, but 19 missed by over 1 eV, and the worst by 3.9 eV. Sorted afterwards, those with a face that is said to be made neutral by a partly filled plane, or with a warning of a field, did no better than predicting no change, and those with a gap of over 6 eV were about 1.2 eV off. The work and the dipole are unchecked. About a fifth of the library was added after this comparison: most of its magnets, ordered alloys and semimetals, every crystal of over 24 atoms, and those with Pr, Nd or a noble gas.", "properties": {"valence offset": {"bar": "missed, with a mean error in a change of 0.92 eV, against a bar of 0.35 and 1.76 for predicting no change", "least_change_taken_as_resolved": "0.95 eV"}, "conduction offset": {"bar": "missed, with a mean error in a change of 0.70 eV, against a bar of 0.35 and 1.42 for predicting no change", "least_change_taken_as_resolved": "0.95 eV"}}}, "known_limit": "Our DFT code often warns that a k-mesh, which is shifted off Γ, lacks the crystal's symmetry. For 107 bulk crystals with that warning, the HSE06 gaps were within 0.1 eV of VASP's. Its effect on the slabs is untested.", "warnings": ["Nothing tests how far the two crystals would react in time, or whether this interface could be grown. Other faces, endings or oxygen contents can give very different values."], "caution": "Some of these results are doubtful; see the notes after them.", "substrate": {"formula": "AlN", "space_group": "P6_3mc", "lattice_lengths_A": [3.102, 3.102, 4.972], "face": "(11-20)", "cells_in_the_ending": 1, "outer_planes_before_relaxing": "Al₂N₂, Al₂N₂ at 1.6 Å", "on_the_relaxed_bare_face": "each element's outermost atom lies at a depth of 0.0 Å for N and 0.2 Å for Al", "hse06_gap_eV": 5.64, "r2scan_rvv10_gap_without_spin_orbit_coupling_eV": 4.88, "spin_orbit_coupling_included": false, "bare_ionisation_energy_eV": 6.85, "bare_electron_affinity_eV": 1.2}, "film": {"formula": "Bi2GeTe4", "space_group": "R-3m", "lattice_lengths_A": [4.333, 4.333, 42.277], "face": "(0001)", "cells_in_the_ending": 1, "outer_planes_before_relaxing": "Te, Bi at 1.7 Å", "on_the_relaxed_bare_face": "each element's outermost atom lies at a depth of 0.0 Å for Te, 1.8 Å for Bi and 5.5 Å for Ge", "note": "The lattice lengths are the unstrained crystal's, and the bare levels the strained film's.", "hse06_gap_eV": 0.11, "r2scan_rvv10_gap_without_spin_orbit_coupling_eV": 0.88, "spin_orbit_coupling_included": true, "bare_ionisation_energy_eV": 5.09, "bare_electron_affinity_eV": 4.98}, "fit": "5 cells of Bi₂GeTe₄(0001) on 3 of AlN(11-20), with [10-10] along [1-101], in 80.1 Å² and 214 atoms; the film is strained by +3.7% and −4.9% in the plane and +1.4% along its normal", "values": {"valence_offset_eV": 1.32, "conduction_offset_eV": -4.21, "work_of_separation_J_per_m2": 0.45, "shortest_distance_across_A": 2.88, "interface_dipole_eV": -0.43, "alignment": "straddling (type I), with the lower conduction edge in Bi₂GeTe₄ and the higher valence edge in Bi₂GeTe₄"}, "standard_errors": {}, "definitions": {"valence_offset_eV": "The film's valence edge less the substrate's.", "conduction_offset_eV": "The film's conduction edge less the substrate's.", "work_of_separation_J_per_m2": "The energy to part the interface into two relaxed slabs, with the film still strained.", "shortest_distance_across_A": "The shortest distance between an atom of the substrate and one of the film.", "interface_dipole_eV": "How far joining raises the film's levels against the substrate's, from where a common vacuum level puts them."}, "search": ["the learned potential PET-MAD, with D3's dispersion, relaxed 32 placings, and has a work of separation of 0.48 J/m² for this one", "AlN ends, before relaxing and in one cell of its face, in Al₂N₂, Al₂N₂ at 1.6 Å", "Bi₂GeTe₄ ends, before relaxing and in one cell of its face, in Te, Bi at 1.7 Å"], "other_endings": [], "bonding": "shortest distance across 2.88 Å (Te–Al, the film's atom first); contacts within 1.17 times their covalent radii and 0.7 Å of both atoms' shortest: Te–Al 5.0 per nm² at 2.88–3.02 Å", "structure": {"cell_A": [[4.972, 5.372, 0.0], [-9.944, 5.372, 0.0], [0.0, 0.0, 60.48]], "symbols": "Al Al N N Al Al N N Al Al N N Al Al N N Al Al N N Al Al N N Al Al N N Al Al N N Al Al N N Al Al N N Al Al N N Al Al N N Al Al N N Al Al N N Al Al N N Al Al N N Al Al N N Al Al N N Al Al N N Al Al N N Al Al N N Al Al N N Al Al N N Al Al N N Al Al N N Al Al N N Al Al N N Al Al N N Al Al N N Al Al N N Al Al N N Al Al N N Al Al N N Al Al N N Al Al N N Al Al N N Te Bi Te Ge Te Bi Te Te Bi Te Ge Te Bi Te Te Bi Te Ge Te Bi Te Te Bi Te Ge Te Bi Te Te Bi Te Ge Te Bi Te Te Bi Te Ge Te Bi Te Te Bi Te Ge Te Bi Te Te Bi Te Ge Te Bi Te Te Bi Te Ge Te Bi Te Te Bi Te Ge Te Bi Te", "substrate_atoms": 144, "positions_from_the_learned_potential_A": [[-0.1, 6.11, 7.97], [-7.56, 4.64, 7.97], [-1.86, 6.27, 7.8], [-4.35, 9.85, 7.8], [-4.97, 3.57, 9.28], [-2.48, 7.18, 9.28], [-1.89, 8.95, 9.32], [-4.38, 7.16, 9.32], [-0.01, 6.26, 10.89], [-7.47, 4.48, 10.89], [-1.91, 6.28, 10.87], [-4.39, 9.84, 10.87], [-4.98, 3.58, 12.43], [-2.49, 7.17, 12.43], [-1.9, 8.95, 12.43], [-4.39, 7.16, 12.43], [-0.01, 6.27, 13.98], [-7.47, 4.48, 13.98], [-1.91, 6.27, 13.98], [-4.39, 9.85, 13.98], [-4.98, 3.58, 15.53], [-2.49, 7.16, 15.53], [-1.91, 8.95, 15.53], [-4.39, 7.16, 15.53], [-0.01, 6.27, 17.08], [-7.47, 4.48, 17.08], [-1.91, 6.27, 17.08], [-4.39, 9.85, 17.08], [-4.98, 3.58, 18.63], [-2.49, 7.16, 18.63], [-1.91, 8.95, 18.63], [-4.39, 7.16, 18.63], [-0.01, 6.27, 20.18], [-7.46, 4.48, 20.18], [-1.9, 6.26, 20.17], [-4.39, 9.85, 20.17], [-4.98, 3.58, 21.72], [-2.49, 7.16, 21.71], [-1.91, 8.96, 21.72], [-4.39, 7.16, 21.72], [-0.0, 6.26, 23.32], [-7.44, 4.49, 23.31], [-1.9, 6.25, 23.28], [-4.37, 9.87, 23.27], [-5.02, 3.44, 24.71], [-2.58, 7.32, 24.63], [-1.84, 8.95, 24.77], [-4.36, 7.19, 24.76], [-5.07, 6.11, 7.97], [2.38, 4.64, 7.97], [-6.84, 6.27, 7.8], [0.62, 4.48, 7.8], [-4.97, 8.94, 9.28], [-7.46, 7.18, 9.28], [3.08, 3.58, 9.32], [0.59, 1.79, 9.32], [-4.98, 6.26, 10.89], [2.48, 4.48, 10.89], [-6.88, 6.28, 10.87], [0.58, 4.47, 10.87], [-4.98, 8.95, 12.43], [-7.47, 7.17, 12.43], [3.07, 3.58, 12.43], [0.58, 1.79, 12.43], [-4.98, 6.27, 13.98], [2.48, 4.48, 13.98], [-6.88, 6.27, 13.98], [0.58, 4.48, 13.98], [-4.98, 8.95, 15.53], [-7.47, 7.16, 15.53], [3.07, 3.58, 15.53], [0.58, 1.79, 15.53], [-4.98, 6.27, 17.08], [2.48, 4.48, 17.08], [-6.88, 6.27, 17.08], [0.58, 4.48, 17.08], [-4.98, 8.95, 18.63], [-7.47, 7.16, 18.63], [3.07, 3.58, 18.63], [0.58, 1.79, 18.63], [-4.98, 6.26, 20.18], [2.48, 4.48, 20.17], [-6.88, 6.27, 20.18], [0.58, 4.48, 20.18], [-4.98, 8.95, 21.7], [-7.46, 7.17, 21.72], [3.07, 3.59, 21.72], [0.58, 1.79, 21.72], [-4.98, 6.25, 23.31], [2.47, 4.49, 23.3], [-6.87, 6.27, 23.29], [0.58, 4.48, 23.28], [-5.09, 8.81, 24.59], [-7.54, 7.29, 24.71], [3.09, 3.59, 24.78], [0.61, 1.81, 24.79], [-0.1, 0.73, 7.97], [-2.59, 4.64, 7.97], [3.11, 6.27, 7.8], [-4.35, 4.48, 7.8], [0.0, 3.57, 9.28], [-2.48, 1.8, 9.28], [-1.89, 3.58, 9.32], [0.59, 7.16, 9.32], [-0.01, 0.89, 10.89], [-2.49, 4.48, 10.89], [3.06, 6.28, 10.87], [-4.39, 4.47, 10.87], [-0.01, 3.58, 12.43], [-2.49, 1.79, 12.43], [-1.9, 3.58, 12.43], [0.58, 7.16, 12.43], [-0.01, 0.9, 13.98], [-2.49, 4.48, 13.98], [3.07, 6.27, 13.98], [-4.39, 4.48, 13.98], [-0.01, 3.58, 15.53], [-2.49, 1.79, 15.53], [-1.91, 3.58, 15.53], [0.58, 7.16, 15.53], [-0.01, 0.9, 17.08], [-2.49, 4.48, 17.08], [3.07, 6.27, 17.08], [-4.39, 4.48, 17.08], [-0.01, 3.58, 18.63], [-2.49, 1.79, 18.63], [-1.91, 3.58, 18.63], [0.58, 7.16, 18.63], [-0.01, 0.9, 20.18], [-2.49, 4.48, 20.18], [3.07, 6.27, 20.17], [-4.39, 4.48, 20.18], [-0.01, 3.58, 21.72], [-2.49, 1.79, 21.72], [-1.91, 3.59, 21.72], [0.58, 7.16, 21.73], [0.0, 0.9, 23.31], [-2.49, 4.47, 23.32], [3.08, 6.25, 23.27], [-4.38, 4.47, 23.29], [-0.09, 3.48, 24.71], [-2.55, 1.88, 24.69], [-1.88, 3.54, 24.78], [0.63, 7.14, 24.8], [-0.45, 6.8, 52.68], [4.16, 5.43, 50.94], [1.81, 6.23, 48.82], [-0.54, 7.03, 47.18], [4.09, 5.63, 45.51], [1.76, 6.37, 43.4], [-0.57, 7.14, 41.64], [-3.82, 3.35, 38.4], [1.8, 6.26, 36.65], [-0.53, 7.01, 34.54], [0.12, 4.53, 32.88], [1.78, 6.39, 31.25], [-0.52, 7.33, 29.17], [0.1, 4.8, 27.3], [-8.41, 4.65, 52.68], [-3.79, 3.28, 50.94], [-6.14, 4.09, 48.82], [-8.49, 4.88, 47.18], [-3.86, 3.48, 45.51], [-6.19, 4.22, 43.4], [-8.53, 4.99, 41.64], [-6.8, 6.57, 38.4], [-6.16, 4.12, 36.65], [-8.49, 4.86, 34.54], [-2.86, 7.75, 32.88], [-6.29, 4.24, 31.19], [-8.57, 5.11, 29.16], [-2.89, 7.94, 27.52], [-4.43, 5.73, 52.68], [0.18, 4.36, 50.94], [-2.17, 5.16, 48.82], [-4.52, 5.96, 47.18], [0.12, 4.55, 45.51], [-2.21, 5.3, 43.4], [-4.55, 6.06, 41.64], [-2.82, 7.65, 38.4], [-2.18, 5.19, 36.65], [-4.51, 5.94, 34.54], [-3.85, 3.45, 32.88], [-2.2, 5.33, 31.21], [-4.51, 6.19, 29.24], [-3.96, 3.87, 27.41], [-1.45, 2.5, 52.68], [-6.78, 6.51, 50.94], [0.82, 1.94, 48.82], [-1.53, 2.73, 47.18], [-6.85, 6.7, 45.51], [0.77, 2.07, 43.4], [-1.57, 2.84, 41.64], [0.16, 4.42, 38.4], [0.8, 1.97, 36.65], [-1.52, 2.71, 34.54], [4.1, 5.6, 32.88], [0.74, 2.11, 31.19], [-1.48, 2.91, 28.98], [-0.99, 0.54, 27.12], [2.53, 3.58, 52.68], [-2.8, 7.58, 50.94], [-5.15, 8.38, 48.82], [2.44, 3.81, 47.18], [-2.87, 7.78, 45.51], [-5.2, 8.52, 43.4], [2.41, 3.91, 41.64], [4.14, 5.5, 38.4], [-5.16, 8.41, 36.65], [2.45, 3.79, 34.54], [-6.84, 6.67, 32.88], [-5.24, 8.57, 31.29], [2.44, 4.12, 28.99], [-6.88, 6.88, 27.46]], "relaxed_positions_A": [[-0.1, 6.11, 7.97], [-7.56, 4.64, 7.97], [-1.86, 6.27, 7.8], [-4.35, 9.85, 7.8], [-4.97, 3.57, 9.28], [-2.48, 7.18, 9.28], [-1.89, 8.95, 9.32], [-4.38, 7.16, 9.32], [-0.01, 6.26, 10.89], [-7.47, 4.48, 10.89], [-1.91, 6.28, 10.87], [-4.39, 9.84, 10.87], [-4.98, 3.58, 12.43], [-2.49, 7.17, 12.43], [-1.9, 8.95, 12.43], [-4.39, 7.16, 12.43], [-0.01, 6.27, 13.98], [-7.47, 4.48, 13.98], [-1.91, 6.27, 13.98], [-4.39, 9.85, 13.98], [-4.98, 3.58, 15.53], [-2.49, 7.16, 15.53], [-1.91, 8.95, 15.53], [-4.39, 7.16, 15.53], [-0.01, 6.27, 17.08], [-7.47, 4.48, 17.08], [-1.91, 6.27, 17.08], [-4.39, 9.85, 17.08], [-4.98, 3.58, 18.63], [-2.49, 7.16, 18.63], [-1.91, 8.95, 18.63], [-4.39, 7.16, 18.63], [-0.01, 6.27, 20.18], [-7.46, 4.48, 20.18], [-1.9, 6.27, 20.18], [-4.39, 9.85, 20.17], [-4.98, 3.57, 21.73], [-2.49, 7.16, 21.72], [-1.91, 8.96, 21.73], [-4.39, 7.16, 21.73], [-0.0, 6.25, 23.32], [-7.45, 4.5, 23.31], [-1.89, 6.26, 23.29], [-4.37, 9.86, 23.27], [-5.03, 3.44, 24.71], [-2.57, 7.32, 24.64], [-1.85, 8.96, 24.79], [-4.36, 7.18, 24.78], [-5.07, 6.11, 7.97], [2.38, 4.64, 7.97], [-6.84, 6.27, 7.8], [0.62, 4.48, 7.8], [-4.97, 8.94, 9.28], [-7.46, 7.18, 9.28], [3.08, 3.58, 9.32], [0.59, 1.79, 9.32], [-4.98, 6.26, 10.89], [2.48, 4.48, 10.89], [-6.88, 6.28, 10.87], [0.58, 4.47, 10.87], [-4.98, 8.95, 12.43], [-7.47, 7.17, 12.43], [3.07, 3.58, 12.43], [0.58, 1.79, 12.43], [-4.98, 6.27, 13.98], [2.48, 4.48, 13.98], [-6.88, 6.27, 13.98], [0.58, 4.48, 13.98], [-4.98, 8.95, 15.53], [-7.47, 7.16, 15.53], [3.07, 3.58, 15.53], [0.58, 1.79, 15.53], [-4.98, 6.27, 17.08], [2.48, 4.48, 17.08], [-6.88, 6.27, 17.08], [0.58, 4.48, 17.08], [-4.98, 8.95, 18.63], [-7.47, 7.16, 18.63], [3.07, 3.58, 18.63], [0.58, 1.79, 18.63], [-4.98, 6.27, 20.18], [2.48, 4.48, 20.18], [-6.88, 6.27, 20.18], [0.58, 4.48, 20.18], [-4.98, 8.95, 21.71], [-7.47, 7.17, 21.73], [3.07, 3.59, 21.73], [0.58, 1.79, 21.73], [-4.98, 6.25, 23.31], [2.48, 4.49, 23.31], [-6.87, 6.28, 23.3], [0.59, 4.47, 23.29], [-5.08, 8.81, 24.61], [-7.54, 7.29, 24.72], [3.1, 3.59, 24.79], [0.61, 1.81, 24.81], [-0.1, 0.73, 7.97], [-2.59, 4.64, 7.97], [3.11, 6.27, 7.8], [-4.35, 4.48, 7.8], [0.0, 3.57, 9.28], [-2.48, 1.8, 9.28], [-1.89, 3.58, 9.32], [0.59, 7.16, 9.32], [-0.01, 0.89, 10.89], [-2.49, 4.48, 10.89], [3.06, 6.28, 10.87], [-4.39, 4.47, 10.87], [-0.01, 3.58, 12.43], [-2.49, 1.79, 12.43], [-1.9, 3.58, 12.43], [0.58, 7.16, 12.43], [-0.01, 0.9, 13.98], [-2.49, 4.48, 13.98], [3.07, 6.27, 13.98], [-4.39, 4.48, 13.98], [-0.01, 3.58, 15.53], [-2.49, 1.79, 15.53], [-1.91, 3.58, 15.53], [0.58, 7.16, 15.53], [-0.01, 0.9, 17.08], [-2.49, 4.48, 17.08], [3.07, 6.27, 17.08], [-4.39, 4.48, 17.08], [-0.01, 3.58, 18.63], [-2.49, 1.79, 18.63], [-1.91, 3.58, 18.63], [0.58, 7.16, 18.63], [-0.01, 0.9, 20.18], [-2.49, 4.48, 20.18], [3.07, 6.27, 20.18], [-4.39, 4.48, 20.18], [-0.01, 3.58, 21.73], [-2.49, 1.79, 21.72], [-1.91, 3.59, 21.73], [0.58, 7.15, 21.73], [0.0, 0.9, 23.32], [-2.49, 4.48, 23.32], [3.08, 6.26, 23.28], [-4.38, 4.47, 23.3], [-0.08, 3.47, 24.72], [-2.57, 1.9, 24.67], [-1.88, 3.55, 24.8], [0.62, 7.14, 24.81], [-0.47, 6.8, 52.73], [4.15, 5.43, 50.98], [1.8, 6.23, 48.87], [-0.56, 7.03, 47.22], [4.08, 5.62, 45.56], [1.75, 6.37, 43.45], [-0.59, 7.13, 41.69], [-3.83, 3.35, 38.45], [1.78, 6.26, 36.7], [-0.55, 7.01, 34.59], [0.11, 4.52, 32.93], [1.78, 6.37, 31.28], [-0.53, 7.35, 29.22], [0.09, 4.82, 27.33], [-8.42, 4.65, 52.73], [-3.81, 3.28, 50.98], [-6.16, 4.08, 48.87], [-8.51, 4.88, 47.22], [-3.88, 3.48, 45.56], [-6.21, 4.22, 43.45], [-8.55, 4.99, 41.69], [-6.81, 6.57, 38.45], [-6.17, 4.11, 36.7], [-8.5, 4.86, 34.59], [-2.88, 7.75, 32.93], [-6.27, 4.23, 31.25], [-8.57, 5.14, 29.2], [-2.9, 7.97, 27.57], [-4.45, 5.72, 52.73], [0.17, 4.36, 50.98], [-2.18, 5.16, 48.87], [-4.53, 5.96, 47.22], [0.1, 4.55, 45.56], [-2.23, 5.29, 43.45], [-4.57, 6.06, 41.69], [-2.84, 7.64, 38.45], [-2.2, 5.19, 36.7], [-4.52, 5.93, 34.59], [-3.87, 3.45, 32.93], [-2.2, 5.3, 31.26], [-4.5, 6.18, 29.3], [-3.94, 3.87, 27.44], [-1.46, 2.5, 52.73], [-6.79, 6.5, 50.98], [0.8, 1.93, 48.87], [-1.55, 2.73, 47.22], [-6.86, 6.7, 45.56], [0.75, 2.07, 43.45], [-1.58, 2.84, 41.69], [0.15, 4.42, 38.45], [0.79, 1.96, 36.7], [-1.54, 2.71, 34.59], [4.08, 5.6, 32.93], [0.74, 2.11, 31.23], [-1.48, 2.91, 29.02], [-0.94, 0.51, 27.18], [2.51, 3.57, 52.73], [-2.81, 7.58, 50.98], [-5.16, 8.38, 48.87], [2.43, 3.81, 47.22], [-2.88, 7.77, 45.56], [-5.21, 8.52, 43.45], [2.39, 3.91, 41.69], [4.12, 5.5, 38.45], [-5.18, 8.41, 36.7], [2.44, 3.78, 34.59], [-6.85, 6.67, 32.93], [-5.25, 8.57, 31.32], [2.44, 4.1, 29.03], [-6.85, 6.87, 27.49]], "largest_force_eV_per_A": 0.046}, "notes_on_the_results": {"warnings": ["Spin–orbit coupling may close or invert Bi₂GeTe₄'s gap, so its edges may be out by a few tenths of an eV.", "The comparison with measurements had no search of the whole zone, and took every spin–orbit shift from r²SCAN, so it doesn't test how the edges of Bi₂GeTe₄ are found here."]}, "run_times": ["structure search with the learned potential PET-MAD and D3 (214 atoms): 466 s on 16 vCPUs (AMD EPYC).", "r²SCAN+rVV10 potentials and edges of a bulk crystal in our DFT code, 2 runs (4 to 7 atoms): 4 to 7 s each on 16 vCPUs (AMD EPYC).", "HSE06 band edges of a bulk crystal in our DFT code, 2 runs (4 to 7 atoms): 8 to 14 s each on 16 vCPUs (AMD EPYC, Intel Xeon).", "r²SCAN+rVV10 relaxation of a slab in our DFT code, 3 runs (70 to 214 atoms): 32 to 841 s each on 16 vCPUs (Intel Xeon).", "r²SCAN+rVV10 single point of a slab in our DFT code, 3 runs (70 to 214 atoms): 52 to 546 s each on 16 vCPUs (Intel Xeon).", "HSE06 band edges of AlN, at listed points and over the zone, in our DFT code (4 atoms): 10 s on 16 vCPUs (AMD EPYC).", "HSE06 band edges of Bi₂GeTe₄, at listed points and over the zone, in our DFT code (7 atoms): 21 s on 16 vCPUs (Intel Xeon).", "HSE06 band edges of Bi₂GeTe₄ over the zone, without and with spin–orbit coupling, each started from r²SCAN, in our DFT code (7 atoms): 93 s on 16 vCPUs (Intel Xeon)."]}